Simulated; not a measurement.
{"formula": "Y4Rh7Sn6", "space_group": "Im-3m", "property": "electric field gradients and quadrupole couplings", "method": {"name": "r²SCAN", "program": "dft", "known_error": "In our tests on 74 crystals, 83 quadrupole couplings of various elements lay typically 10% from the measured ones, and within 25% four times in five, though small ones can be far off."}, "notes": ["The gradients are for atoms at rest. Vzz is the tensor's principal value of largest size. A site's number counts its element's sites in the structure's order.", "Spin–orbit coupling is left out, which can move the gradients at and beside Sn. In our tests it moved some heavy elements' by next to nothing, and Bi's in Bi₂Se₃ by over half."], "caution": "Some of these results are doubtful; see the notes after them.", "structure": {"cell": {"a": 8.736}, "sites": [["Y", "8c", 0.25, 0.25, 0.25], ["Rh", "2a", 0, 0, 0], ["Rh", "12d", 0.25, 0, 0.5], ["Sn", "12e", 0.3176, 0, 0]], "relaxed_in": "r²SCAN", "starting_structure": "a guess, made by putting other elements into another crystal's structure, and relaxing or resizing it with learned potentials"}, "values": {"sites": {"Y": {"Vzz_1e21_V_per_m2": 12.1, "asymmetry": 0.0}, "Rh1": {"Vzz_1e21_V_per_m2": 0.0}, "Rh2": {"Vzz_1e21_V_per_m2": 1.47, "asymmetry": 0.0, "Vzz_axis": "along ⟨100⟩"}, "Sn": {"Vzz_1e21_V_per_m2": 4.73, "asymmetry": 0.0}}}, "ground_state": {"method": "r²SCAN", "program": "dft", "energy_above_hull_meV_per_atom": 0, "magnetic_order": "none"}, "notes_on_the_results": {"notes": ["By Löwdin's projections, Rh2's d orbitals hold 8.43 electrons, and dxy + dx²−y² − (dxz + dyz)/2 − dz² is +0.12, with z along the axis of Vzz. These counts move charge from anions to cations, so they compare only between sites with like neighbours, and to about 0.03 electron. A positive imbalance makes Vzz more positive, but uneven p orbitals, which aren't counted, often outweigh it.", "At Y and Sn, a coarser mesh of k-points may change the gradient by up to a quarter, or by 0.04 × 10²¹ V/m² where it is small."]}, "run_times": {"this_property": ["r²SCAN single point with electric field gradients (17 atoms, 9×9×9 k-mesh): 12 s on 16 vCPUs (AMD EPYC).", "r²SCAN single point with electric field gradients (17 atoms, 7×7×7 k-mesh): 21 s on 4 vCPUs (AMD EPYC).", "r²SCAN single point (17 atoms, 7×7×7 k-mesh): 29 s on 4 vCPUs (AMD EPYC).", "Together these used 6.5 vCPU-minutes."]}}